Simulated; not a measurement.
{"material": "Pm-3m ThRh₃(110) on R-3 Ba₂BiSbO₆(11-20)", "family": "metals on semiconductors and insulators", "design": {"substrate": "Ba2BiSbO6", "film": "ThRh3", "fit": 1}, "method": "One abrupt interface between two stoichiometric slabs in vacuum, at 0 K, with the film strained to the substrate. Indices are on the axes of each space group's standard setting. Each crystal was relaxed beforehand in r²SCAN+rVV10 in VASP. The learned potential PET-MAD ranked its faces and endings, and with D3 chose the arrangement, and but for magnetic metals and some other magnets set the film's thinning and inner displacements and each slab's far face, which DFT holds as they are. r²SCAN+rVV10 in our DFT code (PAW, 480 eV, dipole correction) relaxed up to 6 Å on each side of the interface, and the same atoms of each slab alone, for up to three pairs of endings. The values are those of the pair with the highest work of separation less the cost of its two cuts, which is the potential's less what the bare slabs gain in DFT. Band edges are those of the unstrained bulk crystals in HSE06, plus any spin–orbit shift, lined up by the atoms' potentials in each slab's middle, and followed to the interface along any field there. The spin–orbit shifts of Ba₂BiSbO₆ are HSE06's own, on that build. They're how far the whole zone's edges move, against the mean potential, when the coupling is turned on.", "check_against_measurements": {"summary": "The barriers were compared with published measurements on 249 pairs, whatever face was measured and with a pair's two barriers related by its measured gap, and were 0.45 eV off for electrons and 0.53 for holes (root mean square), with the largest misses on wide gaps. Their differences between two substrates under one metal beat predicting none, though for electrons only narrowly without the gaps of over 5 eV, but those between two metals on one substrate didn't: they were 0.44 eV off against 0.38, though 70% of those measured at 0.2 eV or more had the right sign. The works were compared with those of 62 pairs, mostly from liquid drops on ceramics or glass and then raised by 28% (the median by which the solid metals' calculated surface energies exceed their liquids' measured surface tensions), and were 0.76 J/m² too high on average, most of all on nitrides, SiC and diamond, and their differences were worse than predicting none (1.04 against 0.54 J/m²). The dipole is unchecked. Where two metals' barriers were calculated to differ by 0.65 eV or more, the measured difference was typically a third of that, so a ranking of metals is the calculation's, and may not hold in real contacts. The 25 electron barriers that were calculated at 0.6 eV or less, with 1.5 eV or more for holes, were 0.5 eV too low on average. About a fifth of the library was added after this comparison: most of its magnets, ordered alloys and semimetals, every crystal of over 24 atoms, and those with Pr, Nd or a noble gas. Eleven electron barriers with those metals, seven of them Cr's, were then 0.77 eV off, or 0.43 without Cr on BN, which was 2.2 eV too low. Three more were stopped unfinished.", "properties": {"electron barrier": {"bar": "missed, with an error in a change of substrate of 0.63 eV, against a bar of 0.40 and 1.31 for predicting no change", "least_change_taken_as_resolved": "0.65 eV"}, "hole barrier": {"bar": "missed, with an error in a change of substrate of 0.80 eV, against a bar of 0.40 and 1.71 for predicting no change", "least_change_taken_as_resolved": "0.8 eV"}}, "failed": {"a barrier's change between two metals on one substrate": "an error of 0.44 eV, against a bar of 0.40 and 0.38 for predicting no change", "work of separation": "an error in a change of 1.04 J/m², against a bar of 0.45 and 0.54 for predicting no change"}}, "known_limit": "Against measurements of liquid metals on crystals with a gap, this method's works of separation did worse than predicting no change. They are those of ideal, clean faces, and can be many times the measured ones, above all on diamond, SiC and nitrides.", "warnings": ["Nothing tests how far the two crystals would react in time, or whether this interface could be grown. Other faces, endings or oxygen contents can give very different values."], "caution": "Some of these results are doubtful; see the notes after them.", "substrate": {"formula": "Ba2BiSbO6", "space_group": "R-3", "lattice_lengths_A": [6.066, 6.066, 14.669], "face": "(11-20)", "cells_in_the_ending": 1, "outer_planes_before_relaxing": "O₂, Ba₂BiSbO at 1.4 Å, O at 1.8 Å, O₃ at 2.9 Å (the cut goes through a plane of O₄, and leaves it partly filled, with O₂)", "on_the_relaxed_bare_face": "each element's outermost atom lies at a depth of 0.0 Å for O, 0.9 Å for Bi, 1.0 Å for Ba and 1.3 Å for Sb", "hse06_gap_eV": 2.59, "r2scan_rvv10_gap_without_spin_orbit_coupling_eV": 2.34, "spin_orbit_coupling_included": true, "bare_ionisation_energy_eV": 5.65, "bare_electron_affinity_eV": 3.05}, "film": {"formula": "ThRh3", "space_group": "Pm-3m", "lattice_lengths_A": [4.095, 4.095, 4.095], "face": "(110)", "cells_in_the_ending": 1, "outer_planes_before_relaxing": "Rh, ThRh at 1.4 Å, Rh₂ at 2.9 Å (the cut goes through a plane of Rh₂, and leaves it partly filled, with Rh)", "on_the_relaxed_bare_face": "each element's outermost atom lies at a depth of 0.0 Å for Rh and 1.1 Å for Th", "note": "The lattice lengths are the unstrained crystal's, and the bare levels the strained film's.", "bare_work_function_eV": 3.83}, "fit": "2 cells of ThRh₃(110) on 1 of Ba₂BiSbO₆(11-20), with [1-10] along [1-10-1], in 51.4 Å² and 92 atoms; the film is strained by +4.8% and +3.4% in the plane and −2.9% along its normal", "values": {"electron_barrier_eV": 0.7, "hole_barrier_eV": 1.89, "work_of_separation_J_per_m2": 2.06, "shortest_distance_across_A": 2.13, "interface_dipole_eV": 0.07}, "standard_errors": {"work_of_separation_J_per_m2": 0.01, "electron_barrier_eV": 0.2, "hole_barrier_eV": 0.2, "interface_dipole_eV": 0.25, "shortest_distance_across_A": 0.02}, "definitions": {"electron_barrier_eV": "The substrate's conduction edge less the Fermi level.", "hole_barrier_eV": "The Fermi level less the substrate's valence edge.", "work_of_separation_J_per_m2": "The energy to part the interface into two relaxed slabs, with the film still strained.", "shortest_distance_across_A": "The shortest distance between an atom of the substrate and one of the film.", "interface_dipole_eV": "How far joining raises the film's levels against the substrate's, from where a common vacuum level puts them.", "standard_errors": "Rough allowances for tied endings, a field in a slab, charge in r²SCAN's bands or a semimetal's gap on the k-mesh. They aren't statistical, and leave out the method's own error."}, "search": ["the learned potential PET-MAD, with D3's dispersion, relaxed 64 placings of 6 pairs of endings, and has a work of separation of 2.20 J/m² for this one", "Ba₂BiSbO₆ ends, before relaxing and in one cell of its face, in O₂, Ba₂BiSbO at 1.4 Å, O at 1.8 Å, O₃ at 2.9 Å (the cut goes through a plane of O₄, and leaves it partly filled, with O₂)", "ThRh₃ ends, before relaxing and in one cell of its face, in Rh, ThRh at 1.4 Å, Rh₂ at 2.9 Å (the cut goes through a plane of Rh₂, and leaves it partly filled, with Rh)"], "other_endings": ["in the same DFT with Ba₂BiSbO₆ ending in O₂, Ba₂BiSbO at 1.7 Å, O at 2.1 Å (the cut goes through a plane of O₃, and leaves it partly filled, with O₂), which ranks 0.09 J/m² behind: electron barrier 1.11 eV, hole barrier 1.48 eV, dipole −0.43 eV and work of separation 2.03 J/m², with a bare ionisation energy of 5.74 eV for Ba₂BiSbO₆ and Rh–O nearest across (its joined cell's furthest atom, of O, moved 2.62 Å; less sure, for a rearranged joined cell and a rearranged bare slab)", "in the same DFT with ThRh₃ ending in Rh₂, ThRh at 1.4 Å, Rh₂ at 2.9 Å, which ranks 0.10 J/m² behind: electron barrier 1.41 eV, hole barrier 1.18 eV, dipole −0.34 eV and work of separation 1.87 J/m², with a bare work function of 4.13 eV for ThRh₃ and Rh–O nearest across (its joined cell's furthest atom, of O, moved 1.90 Å; less sure, for a rearranged joined cell, a rearranged bare slab and the start of a reaction or of mixing)", "another pair of endings ties with the first, in this ranking or in the potential's alone, so its values could have come first"], "bonding": "shortest distance across 2.13 Å (Rh–O, the film's atom first); contacts within 1.17 times their covalent radii and 0.7 Å of both atoms' shortest: Rh–O 3.9 per nm² at 2.13–2.21 Å, Th–O 5.8 per nm² at 2.18–2.57 Å, Rh–Sb 1.9 per nm² at 2.50 Å, Rh–Bi 3.9 per nm² at 2.85–2.90 Å", "structure": {"cell_A": [[6.014, 0.0, 0.0], [-0.103, 8.542, 0.0], [0.0, 0.0, 43.2]], "symbols": "O O O Ba Ba Bi Sb O O O O O O Ba Ba Bi Sb O O O O O O Ba Ba Bi Sb O O O O O O Ba Ba Bi Sb O O O O O O Ba Ba Bi Sb O O O O O O Ba Ba Bi Sb O O O Rh Th Rh Rh Rh Th Rh Rh Rh Th Rh Rh Rh Th Rh Rh Rh Th Rh Rh Rh Th Rh Rh Rh Th Rh Rh Rh Th Rh Rh", "substrate_atoms": 60, "positions_from_the_learned_potential_A": [[0.68, 4.3, 7.23], [4.24, 8.51, 7.27], [2.74, 2.01, 8.41], [5.66, 2.16, 8.2], [5.61, 6.39, 8.28], [2.51, 4.29, 8.1], [2.9, 0.02, 8.5], [2.64, 6.57, 8.56], [1.03, 0.05, 9.08], [4.7, 4.13, 9.81], [3.91, 0.08, 10.16], [1.59, 4.22, 10.08], [5.94, 6.3, 11.09], [2.89, 6.33, 11.34], [2.98, 2.3, 11.32], [5.97, 0.0, 11.33], [5.95, 4.3, 11.28], [0.01, 2.33, 11.55], [4.42, 4.46, 12.56], [1.65, 8.32, 12.81], [1.21, 4.49, 12.85], [4.45, 8.35, 13.1], [3.0, 1.98, 14.06], [5.98, 2.13, 14.35], [-0.07, 6.41, 14.35], [2.96, 4.27, 14.35], [3.01, 0.0, 14.35], [2.91, 6.56, 14.63], [1.46, 0.19, 15.6], [4.71, 4.05, 15.84], [4.26, 0.22, 15.88], [1.5, 4.08, 16.13], [-0.06, 6.25, 17.09], [2.92, 6.4, 17.38], [2.99, 2.14, 17.38], [6.01, 0.0, 17.38], [5.96, 4.27, 17.38], [5.97, 2.29, 17.67], [4.42, 4.46, 18.63], [1.65, 8.32, 18.87], [1.21, 4.49, 18.92], [4.45, 8.35, 19.16], [3.05, 1.99, 20.12], [5.95, 2.04, 20.42], [-0.05, 6.59, 20.52], [2.93, 4.26, 20.31], [2.9, 8.53, 20.42], [2.88, 6.52, 20.66], [1.45, 0.23, 21.62], [4.61, 3.9, 22.24], [4.3, 0.13, 21.91], [1.41, 4.0, 22.22], [0.05, 6.45, 23.16], [2.94, 6.27, 23.34], [2.92, 1.99, 23.25], [5.92, 0.01, 24.03], [-0.01, 4.22, 23.55], [0.36, 2.42, 24.53], [2.9, 4.02, 25.03], [1.93, 8.46, 24.66], [2.36, 1.4, 35.97], [4.63, 7.74, 35.08], [1.63, 7.79, 34.95], [0.21, 1.34, 33.81], [3.38, 1.3, 33.62], [1.62, 7.72, 32.21], [4.66, 7.72, 32.3], [3.21, 1.32, 30.88], [0.21, 1.32, 30.88], [4.67, 7.69, 29.55], [1.65, 7.71, 29.53], [0.36, 1.22, 28.17], [3.16, 1.31, 28.11], [1.86, 7.75, 26.72], [4.72, 7.79, 26.82], [4.84, 1.9, 26.25], [2.31, 5.67, 35.97], [4.68, 3.47, 35.08], [1.68, 3.52, 34.95], [0.16, 5.61, 33.81], [3.33, 5.57, 33.62], [1.68, 3.45, 32.21], [4.72, 3.45, 32.3], [3.16, 5.59, 30.88], [0.16, 5.59, 30.88], [4.69, 3.45, 29.39], [1.66, 3.45, 29.43], [0.19, 5.61, 28.01], [2.96, 5.6, 28.21], [1.46, 3.41, 26.54], [4.34, 4.43, 26.47], [5.89, 6.02, 25.31]], "relaxed_positions_A": [[0.68, 4.3, 7.23], [4.24, 8.51, 7.27], [2.74, 2.01, 8.41], [5.66, 2.16, 8.2], [5.61, 6.39, 8.28], [2.51, 4.29, 8.1], [2.9, 0.02, 8.5], [2.64, 6.57, 8.56], [1.03, 0.05, 9.08], [4.7, 4.13, 9.81], [3.91, 0.08, 10.16], [1.59, 4.22, 10.08], [5.94, 6.3, 11.09], [2.89, 6.33, 11.34], [2.98, 2.3, 11.32], [5.97, 0.0, 11.33], [5.95, 4.3, 11.28], [0.01, 2.33, 11.55], [4.42, 4.46, 12.56], [1.65, 8.32, 12.81], [1.21, 4.49, 12.85], [4.45, 8.35, 13.1], [3.0, 1.98, 14.06], [5.98, 2.13, 14.35], [-0.07, 6.41, 14.35], [2.96, 4.27, 14.35], [3.01, 0.0, 14.35], [2.91, 6.56, 14.63], [1.46, 0.19, 15.6], [4.71, 4.05, 15.84], [4.26, 0.22, 15.88], [1.5, 4.08, 16.13], [-0.06, 6.25, 17.09], [2.92, 6.4, 17.38], [2.99, 2.14, 17.38], [6.01, 0.0, 17.38], [5.96, 4.27, 17.38], [5.97, 2.29, 17.67], [4.42, 4.46, 18.63], [1.65, 8.32, 18.87], [1.21, 4.49, 18.92], [4.45, 8.35, 19.16], [3.03, 2.0, 20.1], [5.94, 2.03, 20.45], [-0.06, 6.6, 20.56], [2.92, 4.26, 20.32], [2.89, 8.54, 20.42], [2.87, 6.52, 20.65], [1.46, 0.23, 21.61], [4.61, 3.91, 22.26], [4.3, 0.14, 21.89], [1.41, 4.03, 22.19], [0.03, 6.5, 23.17], [2.93, 6.27, 23.35], [2.92, 1.97, 23.27], [5.9, 0.01, 24.1], [0.01, 4.22, 23.54], [0.34, 2.42, 24.43], [2.88, 3.97, 25.06], [1.87, 8.45, 24.66], [2.3, 1.33, 36.04], [4.57, 7.67, 35.15], [1.57, 7.72, 35.02], [0.15, 1.27, 33.89], [3.32, 1.24, 33.7], [1.56, 7.65, 32.28], [4.6, 7.66, 32.37], [3.15, 1.26, 30.96], [0.15, 1.25, 30.96], [4.61, 7.64, 29.58], [1.6, 7.66, 29.58], [0.31, 1.19, 28.24], [3.15, 1.22, 28.18], [1.83, 7.7, 26.76], [4.77, 7.94, 26.74], [4.79, 2.06, 26.36], [2.25, 5.6, 36.04], [4.62, 3.4, 35.15], [1.62, 3.45, 35.02], [0.1, 5.55, 33.89], [3.26, 5.51, 33.7], [1.62, 3.38, 32.28], [4.66, 3.39, 32.37], [3.1, 5.53, 30.96], [0.1, 5.52, 30.96], [4.64, 3.38, 29.45], [1.6, 3.38, 29.5], [0.14, 5.6, 28.11], [2.87, 5.5, 28.29], [1.4, 3.39, 26.56], [4.29, 4.55, 26.54], [5.88, 5.98, 25.31]], "largest_force_eV_per_A": 0.026}, "notes_on_the_results": {"warnings": ["Ba₂BiSbO₆'s bare levels, and so the dipole, are those of its partly filled plane, and may be far from a real surface's. So may the line-up, where the crystals hardly bond.", "The joined cell has rearranged, moving an atom of O in Ba₂BiSbO₆ by 1.7 Å and an atom of Rh in ThRh₃ by 1.9 Å, and another search could end elsewhere.", "The crystals have begun to react or mix, and the values include that. These atoms have lost at least half of their shortest bonds to their own crystal, and are bonded to the other: 1 O of Ba₂BiSbO₆ (from Sb to Rh).", "Alone, the slab of ThRh₃ has rearranged, moving an atom of Rh by 2.1 Å. Its bare levels are that slab's, and the work is measured against it.", "The comparison with measurements had no search of the whole zone, and took every spin–orbit shift from r²SCAN, so it doesn't test how the edges of Ba₂BiSbO₆ are found here."]}, "run_times": ["structure search with the learned potential PET-MAD and D3 (92 atoms): 456 s on 16 vCPUs (AMD EPYC).", "r²SCAN+rVV10 potentials and edges of a bulk crystal in our DFT code (10 atoms): 5 s on 16 vCPUs (AMD EPYC).", "HSE06 band edges of a bulk crystal in our DFT code (10 atoms): 11 s on 16 vCPUs (Intel Xeon).", "r²SCAN+rVV10 relaxation of a slab in our DFT code, 7 runs (32 to 92 atoms): 66 to 953 s each on 16 vCPUs (Intel Xeon).", "r²SCAN+rVV10 single point of a slab in our DFT code, 7 runs (32 to 92 atoms): 45 to 302 s each on 16 vCPUs (Intel Xeon).", "HSE06 band edges of Ba₂BiSbO₆, at listed points and over the zone, in our DFT code (10 atoms): 13 s on 16 vCPUs (AMD EPYC).", "HSE06 band edges of Ba₂BiSbO₆ over the zone, without and with spin–orbit coupling, each started from r²SCAN, in our DFT code (10 atoms): 150 s on 16 vCPUs (Intel Xeon)."]}